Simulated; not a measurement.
{"property": "nucleation of a metal on a surface: a small cluster, flat against heaped", "metal": "Pd", "atoms": 4, "substrate": "bare β-Si₃N₄(0001)", "series": ["Pd clusters on bare β-Si₃N₄(0001), by the number of atoms", "Clusters of 4 atoms on bare β-Si₃N₄(0001), by the metal", "Clusters of 4 Pd atoms, by the substrate"], "slab": "The slab was cut from the bulk crystal, with five atomic planes. Its lowest layers are held at the bulk's places, and their cut bonds are capped with H. Its top was annealed with the learned potential PET-MAD-S 1.6, and r²SCAN+rVV10 then chose among several forms. Its cell has 123 atoms. This is the cleaved face, whose threefold Si and twofold N atoms have states in the gap. The crystal's own narrow channels run straight through the slab, to its held back. So a structure in which the slab's atoms have moved far can count some of that gain as binding.", "method": "Plane-wave PAW DFT, with a dipole correction, a 2×2 k-mesh and 0.03 eV of Gaussian smearing, from which the energies are extrapolated to none. r²SCAN+rVV10 (cutoff 510 eV) chose the structures. PBEsol (510 eV) and rev-vdW-DF2 (510 eV) relaxed those again wherever they give a value, with no wider search. All are on r²SCAN+rVV10's lattice. HSE06+D3(BJ) (510 eV) gives single points on r²SCAN+rVV10's structures. In the DFT code each final energy had a search for lower electronic states with collinear spins, which doesn't try every magnetic order. There is no spin–orbit, zero-point or thermal term, and no vibrations were calculated. The free atom is in each method's lowest state, which needn't be the real atom's.", "search": "The learned potentials PET-MAD-S v1.6.0 and PET-OMat-S v1.0.0 (with D3) and a third one relaxed 470 random, grown and altered starts, and any that split or came within 4.3 Å of its periodic image was dropped. r²SCAN+rVV10 at 450 eV on a 1×1 k-mesh shifted off Γ began to relax 17 of their low structures, and went on with 8, of which 5 had the full settings. A potential also chose some of the relaxations' steps, but every structure here ends on DFT's own forces (at most 0.06 eV/Å, or 0.08 in the other relaxed methods).", "definitions": "A cluster is heaped if an atom sits on top of others, or stands over 1.2 Å above one and clearly further from the slab, so an upright one counts. Any other is called flat, and can be tilted, puckered or even three-dimensional. Either may be a saddle. One under which a bond of the slab has parted counts apart, as reacted. Reactions, alloying and defects weren't searched for. But for their difference, the energies are of the lower of flat and heaped, and a positive binding is a gain.", "known_errors": "This method missed our own marks against measurements. In r²SCAN+rVV10, dimers' binding on metals had a median error of 47% (0.09 eV; always guessing the measured median gives 34%), too strong in 6 of 14, with the right sign in 10 of 11 changes over 0.1 eV. Lone atoms' binding, nearly all on metals, had a median error of 26% (0.53 eV; always guessing the measured median gives 15%), too strong in 21 of 26, with the right sign in 48 of 62 changes over 0.1 eV. Whether the flat cluster of six is the lower gave the observed wetting in 50 of 59 pairs, and wrongly said 'wets' in 9 and 'does not wet' in 0, while guessing that metals alone are wetted gets 50. No nitride, silica or passivated face was among these. A search of twice the effort from another seed, on 25 random pairs of this sort, ended over 0.1 eV lower for 8 of 129 structures and as much higher for 1 (by at most 1.2 eV, or 11% of that one's binding against free atoms). It found 6 forms that the first hadn't, and missed 3. With a denser mesh (and a metal one layer thicker) or a wider sheet, the binding per atom of 12 clusters of four against free atoms moved by at most 0.09 eV (2%). Heaped less flat moved by at most 0.11 eV (10% of its mean size), but for one case whose new search missed the lowest heap, by 2.0 eV.", "doubts": ["Bulk Pd is magnetic in r²SCAN+rVV10, which the real metal isn't."], "energies_eV": {"binding per atom, against lone adatoms": {"r²SCAN+rVV10": -0.04, "PBEsol": -0.18, "rev-vdW-DF2": -0.09, "HSE06+D3(BJ)": 0.07}, "binding of the last atom, against a lone adatom": {"r²SCAN+rVV10": -0.38, "PBEsol": -0.44, "rev-vdW-DF2": -0.43}, "energy per atom over the bulk metal": {"r²SCAN+rVV10": 0.14, "PBEsol": 0.1, "rev-vdW-DF2": 0.06}, "binding per atom, against free atoms": {"r²SCAN+rVV10": 4.3, "PBEsol": 4.34, "rev-vdW-DF2": 3.96, "HSE06+D3(BJ)": 3.83}, "binding against two clusters, of 2 and 2 atoms": {"r²SCAN+rVV10": -0.32, "PBEsol": -0.49, "rev-vdW-DF2": -0.43, "HSE06+D3(BJ)": 0.04}}, "agreement_on_the_sign": {"binding per atom, against lone adatoms": "the methods disagree"}, "structures_in_r²SCAN+rVV10": {"surface_cell_ang": [[13.16, 0.0], [-6.58, 11.4]], "flat": {"shape": "planar", "raised_atoms": 0, "distances_between_neighbours_ang": [2.68, 2.86, 2.98], "each_atom's_nearest_in_the_slab_ang": ["Si 2.22, N 2.24, N 2.50", "N 2.07, Si 2.25", "N 2.27, N 2.46, Si 2.47", "N 2.22, Si 2.24, N 2.38"], "heights_over_the_clean_slab's_highest_atom_but_H_ang": [0.91, 1.16, 0.51, 0.83], "largest_move_of_a_slab_atom_but_H_ang": 0.39, "bader_charge_e": -0.39, "atoms'_Hirshfeld_moments_muB": [0.0, 0.0, 0.0, 0.0], "moment_of_the_cell_muB": 0.0, "highest_filled_and_lowest_empty_level_on_the_mesh_from_the_vacuum_eV": [-4.72, -3.78], "binding_within_the_cluster_lifted_off_and_frozen_eV": 3.6, "binding_of_that_frozen_cluster_to_the_slab_eV": 13.6, "distance_to_its_periodic_image_ang": 8.2, "atoms_from_its_middle_ang": ["Pd 2.68 0.95 0.05", "Pd -1.78 1.88 0.31", "Pd 0.01 -0.01 -0.34", "Pd -0.92 -2.82 -0.02"], "nearest_slab_atoms_ang": ["N -0.41 2.56 -1.10", "N -2.01 -1.21 -1.08", "Si 1.25 2.23 -1.07", "Si 0.94 -2.17 -1.09", "N 1.98 -0.84 -1.10", "Si -2.66 0.34 -1.08", "N -0.42 -4.92 -1.01", "N 4.36 2.46 -1.01", "Si -1.64 -2.06 -2.53", "Si 2.50 -0.03 -2.53", "N 0.08 -2.28 -2.62", "N 1.79 1.56 -2.61", "Si -1.35 2.59 -2.53", "N -2.37 -3.64 -2.52", "N -2.37 1.18 -2.59", "N 4.23 0.14 -2.52", "N 2.04 -3.60 -0.85", "N 1.97 3.91 -0.86", "N -4.51 2.97 -1.04", "Si 1.19 -5.02 -1.29", "Si -1.35 -5.03 -2.46", "Si 3.63 3.89 -1.29", "N -4.46 0.16 -0.84"]}, "heaped": {"shape": "three-dimensional", "raised_atoms": 1, "distances_between_neighbours_ang": [2.53, 2.53, 2.53, 2.6, 2.6, 2.6], "each_atom's_nearest_in_the_slab_ang": ["N 2.04", "N 2.04", "Si 4.55", "N 2.04"], "heights_over_the_clean_slab's_highest_atom_but_H_ang": [1.36, 1.36, 3.4, 1.36], "largest_move_of_a_slab_atom_but_H_ang": 0.29, "bader_charge_e": -0.06, "atoms'_Hirshfeld_moments_muB": [0.4, 0.4, 0.3, 0.4], "moment_of_the_cell_muB": 2.0, "highest_filled_and_lowest_empty_level_on_the_mesh_from_the_vacuum_eV": [-5.55, -4.83], "binding_within_the_cluster_lifted_off_and_frozen_eV": 7.54, "binding_of_that_frozen_cluster_to_the_slab_eV": 6.85, "distance_to_its_periodic_image_ang": 10.6, "atoms_from_its_middle_ang": ["Pd 1.34 -0.67 -0.51", "Pd -1.26 -0.83 -0.51", "Pd 0.00 0.00 1.53", "Pd -0.09 1.50 -0.51"], "nearest_slab_atoms_ang": ["N -2.18 -1.52 -2.19", "N 2.40 -1.13 -2.19", "N -0.22 2.65 -2.19", "Si 1.40 2.26 -2.17", "Si -2.66 0.08 -2.17", "Si 1.26 -2.34 -2.17", "Si 2.74 -0.19 -3.55", "Si -1.53 -2.28 -3.55", "Si -1.21 2.46 -3.55"]}}, "states_in_HSE06+D3(BJ)": {"flat": {"moment_of_the_cell_muB": 0.0, "highest_filled_and_lowest_empty_level_on_the_mesh_from_the_vacuum_eV": [-5.12, -3.37]}, "heaped": {"moment_of_the_cell_muB": 2.0, "highest_filled_and_lowest_empty_level_on_the_mesh_from_the_vacuum_eV": [-5.91, -4.47]}, "clean slab": {"band_edges_from_the_vacuum_on_a_3x3_mesh_through_Gamma_eV": [-6.75, -3.02]}}, "lone_adatom": {"binding_against_the_free_atom_eV": {"r²SCAN+rVV10": 4.34, "PBEsol": 4.52, "rev-vdW-DF2": 4.05, "HSE06+D3(BJ)": 3.76}, "in_r²SCAN+rVV10": {"each_atom's_nearest_in_the_slab_ang": ["N 2.20, N 2.34, N 2.45, Si 2.46, Si 2.47"], "heights_over_the_clean_slab's_highest_atom_but_H_ang": [0.21], "largest_move_of_a_slab_atom_but_H_ang": 0.29, "bader_charge_e": 0.11, "atoms'_Hirshfeld_moments_muB": [0.0], "moment_of_the_cell_muB": 0.0, "highest_filled_and_lowest_empty_level_on_the_mesh_from_the_vacuum_eV": [-6.0, -3.95]}}, "free_atom's_unpaired_electrons": {"r²SCAN+rVV10": 0.0, "PBEsol": 0.0, "rev-vdW-DF2": 0.0, "HSE06+D3(BJ)": 0.0}, "bulk_metal_cohesive_energy_eV": {"r²SCAN+rVV10": 4.44, "PBEsol": 4.44, "rev-vdW-DF2": 4.02}, "clean_slab_in_r²SCAN+rVV10": {"band_edges_from_the_vacuum_on_a_3x3_mesh_through_Gamma_eV": [-6.19, -3.34]}, "other_runs": "Those of the lone adatom, the clean slab and the other references are in this pair's record of two atoms, and each smaller cluster's in its own.", "notes_on_the_results": {"doubts": ["With 4 Pd, a heaped structure that was about 1.4 eV lower on the rough settings didn't keep that form as it was relaxed further. So the heaped one that is left lies high, and the energies that would rest on it are left out."]}, "run_times": ["relaxations with a learned potential, and not DFT, 5 runs (127 atoms): 1 to 27 s each on one shared H100.", "search for a cluster's structures on the learned potential PET-MAD-S v1.6.0 (127 atoms): 1,221 s on 8 vCPUs (AMD EPYC).", "search for a cluster's structures on the learned potential PET-OMat-S v1.0.0 (127 atoms): 1,159 s on 8 vCPUs (AMD EPYC).", "r²SCAN+rVV10 points of a first look at a cluster, in the DFT code, 8 runs (127 atoms): 109 to 429 s each on 8 vCPUs (AMD EPYC, AMD EPYC 9755, Intel Xeon).", "r²SCAN+rVV10 points of a first look at a cluster (first steps chosen on PET-OMat-S v1.0.0, corrected to them), in the DFT code, 6 runs (127 atoms): 145 to 355 s each on 8 vCPUs (AMD EPYC, AMD EPYC 9755, Intel Xeon).", "r²SCAN+rVV10 points of a first look at a cluster (first steps chosen on PET-MAD-S v1.6.0, corrected to them), in the DFT code, 3 runs (127 atoms): 142 to 271 s each on 8 vCPUs (AMD EPYC 9755, Intel Xeon).", "r²SCAN+rVV10 points that relax a cluster (first steps chosen on PET-OMat-S v1.0.0, corrected to them), in the DFT code, 3 runs (127 atoms): 82 to 1,581 s each on 8 vCPUs (AMD EPYC, Intel Xeon).", "r²SCAN+rVV10 points that relax a cluster (first steps chosen on PET-MAD-S v1.6.0, corrected to them), in the DFT code, 2 runs (127 atoms): 156 to 157 s each on 8 vCPUs (AMD EPYC, Intel Xeon).", "r²SCAN+rVV10 points that relax a cluster, in the DFT code, 3 runs (127 atoms): 111 to 171 s each on 8 vCPUs (AMD EPYC, Intel Xeon).", "r²SCAN+rVV10 points that relax a cluster, with the search for lower states (first steps chosen on PET-OMat-S v1.0.0, corrected to them), in the DFT code, 2 runs (127 atoms): 535 to 649 s each on 16 vCPUs (Intel Xeon).", "r²SCAN+rVV10 points that relax a cluster, with the search for lower states (first steps chosen on PET-MAD-S v1.6.0, corrected to them), in the DFT code (127 atoms): 639 s on 16 vCPUs (AMD EPYC).", "r²SCAN+rVV10 points that relax a cluster, with the search for lower states, in the DFT code, 2 runs (127 atoms): 464 to 556 s each on 16 vCPUs (AMD EPYC).", "PBEsol points that relax a cluster, with the search for lower states (first steps chosen on PET-OMat-S v1.0.0, corrected to them), in the DFT code (127 atoms): 275 s on 16 vCPUs (Intel Xeon).", "rev-vdW-DF2 points that relax a cluster, with the search for lower states (first steps chosen on PET-OMat-S v1.0.0, corrected to them), in the DFT code (127 atoms): 252 s on 16 vCPUs (AMD EPYC).", "HSE06+D3(BJ) single point of a cluster on its slab, with the search for lower states, in the DFT code, 2 runs (127 atoms): 62 to 100 s each on one H100.", "r²SCAN+rVV10 single points of a cluster lifted off its slab, with the search for lower states, in the DFT code, 2 runs (4 atoms): 210 to 219 s each on 8 vCPUs (AMD EPYC, Intel Xeon).", "PBEsol points that relax a cluster, with the search for lower states, in the DFT code (127 atoms): 258 s on 16 vCPUs (AMD EPYC).", "rev-vdW-DF2 points that relax a cluster, with the search for lower states, in the DFT code (127 atoms): 408 s on 16 vCPUs (Intel Xeon)."]}